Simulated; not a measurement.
{"series": "The (100) films of Al2Sc (C15) with both faces ending in Al", "what_changes": "the thickness", "about": "These values are gathered from the members' own records, and the series may have further members that aren't given here. A pair of members is compared in the methods that have both. The methods disagree on it if two put it in opposite orders, each by more than any stated margin, and it's otherwise too close to tell if one is within that margin. Signs are counted likewise. A percentage is null where the mean size is within the margin. Agreement between methods doesn't show that they're right.", "quantities": [{"quantity": "the ballistic conductance per area along [011], in 1/(fΩ m²)", "methods_and_checks": ["Plane-wave DFT in VASP, for perfect, free-standing cuts through the crystal, relaxed in r²SCAN in their shortest repeat, and scaled to each other method's lattice. Sizes are nominal. The ballistic conductance counts the open channels at 300 K, and isn't a resistivity. It hasn't been checked against measurements."], "members": [{"member": "0.50 nm, of Al6Sc2", "r²SCAN": 0.498, "PBEsol": 0.521, "RPBE": 0.532}, {"member": "0.69 nm, of Al8Sc3", "note": "The density hadn't fully settled in the relaxation's last step, so the structure and the moments that are listed with it are less sure. It has moments in r²SCAN, unlike the bulk in these runs. r²SCAN tends to overestimate a metal's moments, so they may be too large or spurious. The methods differ by over half on the largest moment, which is part of their spread.", "r²SCAN": 0.369, "PBEsol": 0.454, "RPBE": 0.351}, {"member": "1.07 nm, of Al12Sc5", "r²SCAN": 0.343, "PBEsol": 0.37, "RPBE": 0.364}, {"member": "1.83 nm, of Al20Sc9", "r²SCAN": 0.36, "PBEsol": 0.369, "RPBE": 0.35}], "agreement": {"margin": 0.02, "all methods": {"on_each_member's_sign": {"agree": 4, "disagree": 0}, "on_each_pair's_order": {"agree": 3, "disagree": 0, "too_close_to_tell": 3}}, "PBEsol against r²SCAN": {"on_each_member's_sign": {"agree": 4, "disagree": 0}, "on_each_pair's_order": {"agree": 4, "disagree": 0, "too_close_to_tell": 2}, "mean_difference": 0.036, "mean_absolute_difference_as_percent_of_the_mean_size": 9.2, "mean_absolute_difference_in_changes_between_members_as_percent_of_their_mean_size": 48.9}, "RPBE against r²SCAN": {"on_each_member's_sign": {"agree": 4, "disagree": 0}, "on_each_pair's_order": {"agree": 3, "disagree": 0, "too_close_to_tell": 3}, "mean_difference": 0.00675, "mean_absolute_difference_as_percent_of_the_mean_size": 5.3, "mean_absolute_difference_in_changes_between_members_as_percent_of_their_mean_size": 39.5}}}, {"quantity": "the ballistic conductance per area along [01-1], in 1/(fΩ m²)", "methods_and_checks": ["Plane-wave DFT in VASP, for perfect, free-standing cuts through the crystal, relaxed in r²SCAN in their shortest repeat, and scaled to each other method's lattice. Sizes are nominal. The ballistic conductance counts the open channels at 300 K, and isn't a resistivity. It hasn't been checked against measurements."], "members": [{"member": "0.50 nm, of Al6Sc2", "r²SCAN": 0.418, "PBEsol": 0.445, "RPBE": 0.43}, {"member": "0.69 nm, of Al8Sc3", "note": "The density hadn't fully settled in the relaxation's last step, so the structure and the moments that are listed with it are less sure. It has moments in r²SCAN, unlike the bulk in these runs. r²SCAN tends to overestimate a metal's moments, so they may be too large or spurious. The methods differ by over half on the largest moment, which is part of their spread.", "r²SCAN": 0.369, "PBEsol": 0.454, "RPBE": 0.351}, {"member": "1.07 nm, of Al12Sc5", "r²SCAN": 0.343, "PBEsol": 0.37, "RPBE": 0.364}, {"member": "1.83 nm, of Al20Sc9", "r²SCAN": 0.36, "PBEsol": 0.369, "RPBE": 0.35}], "agreement": {"margin": 0.02, "all methods": {"on_each_member's_sign": {"agree": 4, "disagree": 0}, "on_each_pair's_order": {"agree": 2, "disagree": 0, "too_close_to_tell": 4}}, "PBEsol against r²SCAN": {"on_each_member's_sign": {"agree": 4, "disagree": 0}, "on_each_pair's_order": {"agree": 3, "disagree": 0, "too_close_to_tell": 3}, "mean_difference": 0.037, "mean_absolute_difference_as_percent_of_the_mean_size": 9.9, "mean_absolute_difference_in_changes_between_members_as_percent_of_their_mean_size": 97.4}, "RPBE against r²SCAN": {"on_each_member's_sign": {"agree": 4, "disagree": 0}, "on_each_pair's_order": {"agree": 3, "disagree": 0, "too_close_to_tell": 3}, "mean_difference": 0.00125, "mean_absolute_difference_as_percent_of_the_mean_size": 4.1, "mean_absolute_difference_in_changes_between_members_as_percent_of_their_mean_size": 59.4}}}, {"quantity": "the excess energy over the bulk and any surplus element, for the nominal surface, as a mean of both faces, in J/m²", "methods_and_checks": ["Plane-wave DFT in VASP, for perfect, free-standing cuts through the crystal, relaxed in r²SCAN in their shortest repeat, and scaled to each other method's lattice. Sizes are nominal. The ballistic conductance counts the open channels at 300 K, and isn't a resistivity. It hasn't been checked against measurements."], "members": [{"member": "0.50 nm, of Al6Sc2", "r²SCAN": 1.32, "PBEsol": 1.4, "RPBE": 1.13}, {"member": "0.69 nm, of Al8Sc3", "note": "The density hadn't fully settled in the relaxation's last step, so the structure and the moments that are listed with it are less sure. It has moments in r²SCAN, unlike the bulk in these runs. r²SCAN tends to overestimate a metal's moments, so they may be too large or spurious. The methods differ by over half on the largest moment, which is part of their spread.", "r²SCAN": 1.41, "PBEsol": 1.49, "RPBE": 1.21}, {"member": "1.07 nm, of Al12Sc5", "r²SCAN": 1.42, "PBEsol": 1.49, "RPBE": 1.21}, {"member": "1.83 nm, of Al20Sc9", "r²SCAN": 1.4, "PBEsol": 1.47, "RPBE": 1.19}], "agreement": {"margin": 0.03, "all methods": {"on_each_member's_sign": {"agree": 4, "disagree": 0}, "on_each_pair's_order": {"agree": 3, "disagree": 0, "too_close_to_tell": 3}}, "PBEsol against r²SCAN": {"on_each_member's_sign": {"agree": 4, "disagree": 0}, "on_each_pair's_order": {"agree": 3, "disagree": 0, "too_close_to_tell": 3}, "mean_difference": 0.075, "mean_absolute_difference_as_percent_of_the_mean_size": 5.4, "mean_absolute_difference_in_changes_between_members_as_percent_of_their_mean_size": 12.9}, "RPBE against r²SCAN": {"on_each_member's_sign": {"agree": 4, "disagree": 0}, "on_each_pair's_order": {"agree": 3, "disagree": 0, "too_close_to_tell": 3}, "mean_difference": -0.203, "mean_absolute_difference_as_percent_of_the_mean_size": 14.6, "mean_absolute_difference_in_changes_between_members_as_percent_of_their_mean_size": 22.6}}}]}